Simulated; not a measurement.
{"formula": "Pt3AgZn6", "space_group": "P2_1/m", "property": "Bader charges", "method": {"name": "r²SCAN, with Bader's analysis of the density", "program": "our DFT code", "known_error": "In our tests on over 100 crystals, our DFT code's and VASP's mean charges of an element differed by 0.01 e in the median, and by about 0.3 e at most, in perchlorates, where our DFT code's match a calculation with all the electrons."}, "notes": ["Sites are numbered by element in the order of the structure's list, and are given only where an element's atoms differ by 0.05 e or more.", "A Bader charge is not an oxidation state: in a salt it's usually smaller, and in an alloy it also counts how the atoms share the space.", "Our own script averages the atoms' charges, and gives any maximum of the density on a bond between two like atoms of a non-metal or metalloid to those atoms.", "Electrons between the atoms, as in an electride, count as an atom's unless the density has a maximum there.", "The values leave out spin–orbit coupling."], "structure": {"cell": {"a": 7.292, "b": 4.456, "c": 9.491, "beta": 110.66}, "sites": [["Pt", "2e", 0.0806, 0.25, 0.2186], ["Pt", "2e", 0.3079, 0.25, 0.028], ["Pt", "2e", 0.6776, 0.25, 0.6309], ["Ag", "2e", 0.8857, 0.25, 0.4276], ["Zn", "2e", 0.0837, 0.25, 0.734], ["Zn", "2e", 0.2927, 0.25, 0.5187], ["Zn", "2e", 0.4842, 0.25, 0.3264], ["Zn", "2e", 0.4929, 0.25, 0.8292], ["Zn", "2e", 0.6958, 0.25, 0.1268], ["Zn", "2e", 0.8936, 0.25, 0.9273]], "relaxed_in": "r²SCAN", "starting_structure": "a guess, made by putting other elements into a known structure and scaling its cell"}, "values": {"mean_charges_e": {"Pt": -0.85, "Ag": -0.2, "Zn": 0.46}, "charges_of_unlike_sites_e": {"Pt1": -0.77, "Pt2": -0.95, "Pt3": -0.84, "Zn1": 0.44, "Zn2": 0.45, "Zn3": 0.48, "Zn4": 0.38, "Zn5": 0.44, "Zn6": 0.58}, "mean_basin_volumes_Å3": {"Pt": 19.3, "Ag": 16.7, "Zn": 11.6}}, "ground_state": {"method": "r²SCAN", "program": "our DFT code", "energy_above_hull_meV_per_atom": 67, "magnetic_order": "none"}, "run_times": {"this_property": ["Our DFT code, r²SCAN single point with Bader charges (20 atoms, 320 k-points): 37 s on 16 vCPUs (Intel Xeon)."]}}